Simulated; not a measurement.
{"material": "P6₃/m Si₃N₄(10-10) on Fm-3m SnTe(111)", "family": "junctions of semiconductors and insulators", "design": {"substrate": "SnTe", "film": "Si3N4", "fit": 1}, "method": "One abrupt interface between two stoichiometric slabs in vacuum, at 0 K, with the film strained to the substrate. Indices are on the axes of each space group's standard setting. Each crystal was relaxed beforehand in r²SCAN+rVV10 in VASP. The learned potential PET-MAD ranked its faces and endings, and with D3 chose the arrangement, and but for magnetic metals and some other magnets set the film's thinning and inner displacements and each slab's far face, which DFT holds as they are. r²SCAN+rVV10 in our DFT code (PAW, 480 eV, dipole correction) relaxed up to 6 Å on each side of the interface, and the same atoms of each slab alone, for up to three pairs of endings. The values are those of the pair with the highest work of separation less the cost of its two cuts, which is the potential's less what the bare slabs gain in DFT. Band edges are those of the unstrained bulk crystals in HSE06, plus any spin–orbit shift, lined up by the atoms' potentials in each slab's middle, and followed to the interface along any field there. The spin–orbit shifts of SnTe are HSE06's own, on that build. They're how far the whole zone's edges move, against the mean potential, when the coupling is turned on.", "check_against_measurements": {"summary": "The valence offsets were compared with published measurements on 103 pairs, whatever face was measured, and the conduction offsets on 40, many of them derived from measured gaps. They were 0.91 and 0.93 eV off (root mean square). Half of the valence offsets were within 0.38 eV, but 19 missed by over 1 eV, and the worst by 3.9 eV. Sorted afterwards, those with a face that is said to be made neutral by a partly filled plane, or with a warning of a field, did no better than predicting no change, and those with a gap of over 6 eV were about 1.2 eV off. The work and the dipole are unchecked. About a fifth of the library was added after this comparison: most of its magnets, ordered alloys and semimetals, every crystal of over 24 atoms, and those with Pr, Nd or a noble gas.", "properties": {"valence offset": {"bar": "missed, with a mean error in a change of 0.92 eV, against a bar of 0.35 and 1.76 for predicting no change", "least_change_taken_as_resolved": "0.95 eV"}, "conduction offset": {"bar": "missed, with a mean error in a change of 0.70 eV, against a bar of 0.35 and 1.42 for predicting no change", "least_change_taken_as_resolved": "0.95 eV"}}}, "known_limit": "Our DFT code often warns that a k-mesh, which is shifted off Γ, lacks the crystal's symmetry. For 107 bulk crystals with that warning, the HSE06 gaps were within 0.1 eV of VASP's. Its effect on the slabs is untested.", "warnings": ["Nothing tests how far the two crystals would react in time, or whether this interface could be grown. Other faces, endings or oxygen contents can give very different values."], "caution": "Some of these results are doubtful; see the notes after them.", "substrate": {"formula": "SnTe", "space_group": "Fm-3m", "lattice_lengths_A": [6.337, 6.337, 6.337], "face": "(111)", "cells_in_the_ending": 2, "outer_planes_before_relaxing": "Sn, Te₂ at 1.8 Å", "on_the_relaxed_bare_face": "each element's outermost atom lies at a depth of 0.0 Å for Sn and 1.4 Å for Te", "hse06_gap_eV": null, "r2scan_rvv10_gap_without_spin_orbit_coupling_eV": 0.06, "spin_orbit_coupling_included": true, "bare_ionisation_energy_eV": null, "bare_electron_affinity_eV": null}, "film": {"formula": "Si3N4", "space_group": "P6_3/m", "lattice_lengths_A": [7.597, 7.597, 2.903], "face": "(10-10)", "cells_in_the_ending": 1, "outer_planes_before_relaxing": "Si, N₃ at 0.6 Å, Si at 1.1 Å, Si at 1.5 Å", "on_the_relaxed_bare_face": "each element's outermost atom lies at a depth of 0.0 Å for N and 0.1 Å for Si", "note": "The lattice lengths are the unstrained crystal's, and the bare levels the strained film's.", "hse06_gap_eV": 5.78, "r2scan_rvv10_gap_without_spin_orbit_coupling_eV": 4.97, "spin_orbit_coupling_included": false, "bare_ionisation_energy_eV": 7.72, "bare_electron_affinity_eV": 1.93}, "fit": "3 cells of Si₃N₄(10-10) on 4 of SnTe(111), with [1-210] along [11-2], in 69.6 Å² and 182 atoms; the film is strained by +2.9% and +2.2% in the plane and −1.7% along its normal", "values": {"valence_offset_eV": null, "conduction_offset_eV": null, "work_of_separation_J_per_m2": 1.3, "shortest_distance_across_A": 2.12, "interface_dipole_eV": 1.28, "alignment": null}, "standard_errors": {}, "definitions": {"valence_offset_eV": "The film's valence edge less the substrate's.", "conduction_offset_eV": "The film's conduction edge less the substrate's.", "work_of_separation_J_per_m2": "The energy to part the interface into two relaxed slabs, with the film still strained.", "shortest_distance_across_A": "The shortest distance between an atom of the substrate and one of the film.", "interface_dipole_eV": "How far joining raises the film's levels against the substrate's, from where a common vacuum level puts them."}, "search": ["the learned potential PET-MAD, with D3's dispersion, relaxed 32 placings, and has a work of separation of 1.32 J/m² for this one", "SnTe(111) is made neutral by a partly filled outer plane, and ends, before relaxing and in 2 cells of its face, in Sn, Te₂ at 1.8 Å", "Si₃N₄ ends, before relaxing and in one cell of its face, in Si, N₃ at 0.6 Å, Si at 1.1 Å, Si at 1.5 Å"], "other_endings": [], "bonding": "shortest distance across 2.12 Å (N–Sn, the film's atom first); contacts within 1.17 times their covalent radii and 0.7 Å of both atoms' shortest: N–Sn 4.3 per nm² at 2.12–2.27 Å, Si–Te 4.3 per nm² at 2.57–2.69 Å", "structure": {"cell_A": [[-6.722, -3.881, 0.0], [4.481, -7.761, 0.0], [0.0, 0.0, 57.6]], "symbols": "Sn Te Te Sn Sn Te Te Sn Sn Te Te Sn Sn Te Te Sn Sn Te Te Sn Sn Te Te Sn Sn Te Te Sn Sn Te Te Sn Sn Te Te Sn Sn Te Te Sn Sn Te Te Sn Sn Te Te Sn Sn Te Te Sn Sn Te Te Sn Si N N N Si Si N N Si Si N N N Si Si N N N Si Si N N Si Si N N N Si Si N N N Si Si N N Si Si N N N Si Si N N N Si Si N N Si Si N N N Si Si N N N Si Si N N Si Si N N N Si Si N N N Si Si N N Si Si N N N Si Si N N N Si Si N N Si Si N N N Si Si N N N Si Si N N Si Si N N N Si Si N N N Si Si N N Si Si N N N Si", "substrate_atoms": 56, "positions_from_the_learned_potential_A": [[-0.06, -5.21, 6.69], [-2.2, -6.43, 8.22], [-0.03, -2.6, 8.16], [2.21, -3.91, 10.22], [-2.29, -3.9, 9.91], [0.04, -5.15, 11.95], [-4.5, -5.19, 11.88], [-2.24, -6.47, 13.75], [-0.0, -2.59, 13.75], [-4.48, -7.76, 15.58], [-2.24, -3.88, 15.58], [0.0, -5.17, 17.41], [-4.48, -5.17, 17.41], [-2.24, -6.47, 19.24], [-0.0, -2.59, 19.24], [-4.48, -7.76, 21.07], [-2.24, -3.88, 21.07], [0.0, -5.17, 22.9], [-4.48, -5.17, 22.9], [-2.24, -6.47, 24.73], [0.0, -2.59, 24.73], [-4.51, -7.7, 26.5], [-2.19, -3.86, 26.74], [-0.16, -5.33, 28.49], [-4.6, -5.2, 28.46], [-2.52, -6.62, 29.96], [0.4, -2.68, 30.75], [-2.12, -4.15, 31.92], [-2.3, -1.33, 6.69], [0.04, -10.31, 8.22], [2.21, -6.48, 8.16], [-0.03, -0.03, 10.22], [-0.05, -7.79, 9.91], [2.28, -9.03, 11.95], [-2.26, -9.07, 11.88], [-4.48, -2.59, 13.75], [2.24, -6.47, 13.75], [-6.72, -3.88, 15.58], [0.0, -7.76, 15.58], [-2.24, -1.29, 17.41], [-2.24, -9.06, 17.41], [-4.48, -2.59, 19.24], [2.24, -6.47, 19.24], [-6.72, -3.88, 21.07], [0.0, -7.76, 21.07], [-2.24, -1.29, 22.9], [-2.24, -9.06, 22.9], [-4.48, -2.59, 24.73], [2.24, -6.47, 24.73], [-2.24, -11.63, 26.35], [0.02, -7.82, 26.66], [-2.3, -1.37, 28.5], [-2.18, -9.15, 28.45], [0.04, -10.2, 30.22], [3.06, -6.51, 31.2], [0.04, -7.41, 31.69], [2.03, -3.63, 50.67], [-0.76, -6.96, 50.91], [-3.26, -8.41, 50.74], [0.61, -4.45, 50.6], [0.52, -6.22, 50.22], [-1.84, -7.59, 49.87], [-2.81, -6.42, 48.94], [0.52, -6.23, 48.47], [-0.27, -4.96, 47.55], [-2.9, -6.47, 47.2], [-2.87, -8.18, 46.77], [1.0, -4.22, 46.61], [-1.5, -5.67, 46.54], [2.44, -5.11, 46.13], [-1.32, -5.58, 44.81], [2.61, -5.02, 44.41], [0.13, -6.46, 44.33], [-2.74, -6.38, 44.16], [-2.72, -8.1, 43.74], [1.4, -5.73, 43.37], [0.64, -4.44, 42.45], [-2.88, -8.19, 42.02], [-3.64, -6.9, 41.1], [0.47, -4.53, 40.73], [0.49, -6.24, 40.3], [-2.37, -6.17, 40.15], [1.87, -3.73, 40.07], [-0.92, -7.05, 39.66], [2.04, -3.64, 38.34], [-0.77, -6.96, 37.94], [-3.24, -8.41, 37.84], [0.62, -4.45, 37.73], [0.63, -6.15, 37.32], [-1.97, -7.66, 36.89], [-2.73, -6.38, 35.94], [0.46, -6.22, 35.6], [-0.23, -4.94, 34.63], [-2.74, -6.39, 34.19], [-2.71, -8.11, 33.74], [1.15, -4.18, 33.75], [-1.38, -5.57, 33.52], [2.58, -5.13, 33.43], [3.53, -6.21, 50.67], [0.74, -9.55, 50.91], [-1.77, -11.0, 50.74], [2.1, -7.04, 50.6], [2.02, -8.81, 50.22], [-0.35, -10.18, 49.87], [-1.31, -9.01, 48.94], [2.01, -8.81, 48.47], [1.22, -7.54, 47.55], [-1.4, -9.06, 47.2], [-1.38, -10.77, 46.77], [2.49, -6.81, 46.61], [-0.0, -8.26, 46.54], [3.93, -7.7, 46.13], [0.17, -8.16, 44.81], [4.1, -7.61, 44.41], [1.62, -9.05, 44.33], [-1.24, -8.97, 44.16], [-1.23, -10.69, 43.74], [2.89, -8.31, 43.37], [2.13, -7.03, 42.45], [-1.39, -10.78, 42.02], [-2.15, -9.49, 41.1], [1.97, -7.12, 40.73], [1.98, -8.83, 40.3], [-0.88, -8.75, 40.15], [3.36, -6.31, 40.07], [0.57, -9.64, 39.66], [3.53, -6.22, 38.34], [0.73, -9.56, 37.95], [-1.75, -11.0, 37.84], [2.11, -7.04, 37.71], [2.14, -8.76, 37.32], [-0.48, -10.26, 36.9], [-1.22, -8.96, 35.97], [1.98, -8.87, 35.61], [1.25, -7.54, 34.77], [-1.24, -8.98, 34.24], [-1.24, -10.69, 33.77], [2.66, -6.71, 34.15], [0.15, -8.18, 33.64], [3.99, -7.6, 33.45], [0.54, -1.04, 50.67], [-2.25, -4.37, 50.91], [-4.76, -5.82, 50.74], [-0.89, -1.86, 50.6], [-0.97, -3.64, 50.22], [-3.34, -5.0, 49.87], [-4.3, -3.83, 48.94], [-0.98, -3.64, 48.47], [-1.76, -2.37, 47.55], [-4.39, -3.89, 47.2], [-4.37, -5.6, 46.77], [-0.49, -1.63, 46.61], [-2.99, -3.08, 46.54], [0.95, -2.53, 46.13], [-2.82, -2.99, 44.81], [1.11, -2.43, 44.41], [-1.37, -3.88, 44.33], [-4.23, -3.8, 44.16], [-4.21, -5.51, 43.74], [-0.1, -3.14, 43.37], [-0.86, -1.85, 42.45], [-4.37, -5.6, 42.02], [-5.13, -4.32, 41.1], [-1.02, -1.94, 40.73], [-1.0, -3.66, 40.3], [-3.86, -3.58, 40.15], [0.38, -1.14, 40.07], [-2.41, -4.47, 39.66], [0.54, -1.05, 38.34], [-2.25, -4.38, 37.93], [-4.73, -5.82, 37.84], [-0.87, -1.87, 37.73], [-0.84, -3.57, 37.29], [-3.46, -5.08, 36.89], [-4.24, -3.81, 35.97], [-0.92, -3.62, 35.56], [-1.73, -2.35, 34.66], [-4.26, -3.81, 34.23], [-4.24, -5.53, 33.67], [-0.38, -1.54, 33.79], [-2.87, -3.05, 33.62], [1.02, -2.48, 33.24]], "relaxed_positions_A": [[-0.06, -5.21, 6.69], [-2.2, -6.43, 8.22], [-0.03, -2.6, 8.16], [2.21, -3.91, 10.22], [-2.29, -3.9, 9.91], [0.04, -5.15, 11.95], [-4.5, -5.19, 11.88], [-2.24, -6.47, 13.75], [0.0, -2.59, 13.75], [-4.48, -7.76, 15.58], [-2.24, -3.88, 15.58], [0.0, -5.17, 17.41], [-4.48, -5.17, 17.41], [-2.24, -6.47, 19.24], [0.0, -2.59, 19.24], [-4.48, -7.76, 21.07], [-2.24, -3.88, 21.07], [0.0, -5.17, 22.9], [-4.48, -5.17, 22.9], [-2.24, -6.47, 24.73], [0.0, -2.59, 24.73], [-4.5, -7.73, 26.5], [-2.14, -3.86, 26.79], [-0.18, -5.34, 28.53], [-4.57, -5.25, 28.42], [-2.49, -6.64, 29.96], [0.41, -2.62, 30.73], [-2.13, -4.14, 31.93], [-2.3, -1.33, 6.69], [0.04, -10.31, 8.22], [2.21, -6.48, 8.16], [-0.03, -0.03, 10.22], [-0.05, -7.79, 9.91], [2.28, -9.03, 11.95], [-2.26, -9.07, 11.88], [-4.48, -2.59, 13.75], [2.24, -6.47, 13.75], [-6.72, -3.88, 15.58], [0.0, -7.76, 15.58], [-2.24, -1.29, 17.41], [-2.24, -9.06, 17.41], [-4.48, -2.59, 19.24], [2.24, -6.47, 19.24], [-6.72, -3.88, 21.07], [0.0, -7.76, 21.07], [-2.24, -1.29, 22.9], [-2.24, -9.06, 22.9], [-4.48, -2.59, 24.73], [2.24, -6.47, 24.73], [-2.24, -11.64, 26.37], [0.05, -7.8, 26.67], [-2.3, -1.36, 28.48], [-2.18, -9.16, 28.4], [0.05, -10.22, 30.19], [3.09, -6.5, 31.18], [0.1, -7.51, 31.62], [2.02, -3.61, 50.69], [-0.77, -6.94, 50.93], [-3.27, -8.39, 50.76], [0.6, -4.43, 50.62], [0.51, -6.21, 50.25], [-1.85, -7.57, 49.9], [-2.82, -6.4, 48.96], [0.5, -6.21, 48.49], [-0.28, -4.94, 47.58], [-2.91, -6.46, 47.22], [-2.89, -8.17, 46.8], [0.99, -4.2, 46.63], [-1.51, -5.65, 46.56], [2.43, -5.1, 46.15], [-1.34, -5.56, 44.84], [2.6, -5.0, 44.43], [0.11, -6.45, 44.35], [-2.75, -6.37, 44.19], [-2.73, -8.08, 43.76], [1.38, -5.71, 43.4], [0.63, -4.42, 42.48], [-2.89, -8.17, 42.04], [-3.65, -6.89, 41.12], [0.46, -4.51, 40.75], [0.48, -6.23, 40.33], [-2.38, -6.15, 40.17], [1.86, -3.71, 40.09], [-0.93, -7.04, 39.68], [2.02, -3.62, 38.37], [-0.78, -6.95, 37.97], [-3.25, -8.39, 37.87], [0.61, -4.43, 37.75], [0.62, -6.13, 37.33], [-1.98, -7.65, 36.91], [-2.75, -6.36, 35.97], [0.44, -6.21, 35.61], [-0.25, -4.93, 34.64], [-2.77, -6.38, 34.21], [-2.74, -8.1, 33.76], [1.12, -4.17, 33.74], [-1.42, -5.55, 33.56], [2.56, -5.12, 33.41], [3.51, -6.2, 50.69], [0.73, -9.53, 50.93], [-1.78, -10.98, 50.76], [2.09, -7.02, 50.62], [2.0, -8.79, 50.25], [-0.36, -10.16, 49.9], [-1.33, -8.99, 48.96], [2.0, -8.8, 48.49], [1.21, -7.53, 47.58], [-1.42, -9.04, 47.22], [-1.39, -10.75, 46.8], [2.48, -6.79, 46.63], [-0.02, -8.24, 46.56], [3.92, -7.68, 46.15], [0.16, -8.15, 44.84], [4.09, -7.59, 44.43], [1.61, -9.03, 44.35], [-1.25, -8.95, 44.19], [-1.24, -10.67, 43.76], [2.88, -8.3, 43.4], [2.12, -7.01, 42.48], [-1.4, -10.76, 42.04], [-2.16, -9.47, 41.12], [1.96, -7.1, 40.75], [1.97, -8.81, 40.33], [-0.89, -8.74, 40.17], [3.35, -6.3, 40.09], [0.56, -9.62, 39.68], [3.52, -6.21, 38.37], [0.72, -9.54, 37.97], [-1.76, -10.97, 37.88], [2.1, -7.02, 37.74], [2.12, -8.74, 37.34], [-0.49, -10.24, 36.92], [-1.23, -8.95, 35.99], [1.96, -8.85, 35.63], [1.22, -7.52, 34.76], [-1.26, -8.97, 34.25], [-1.27, -10.69, 33.8], [2.63, -6.71, 34.13], [0.12, -8.17, 33.63], [3.97, -7.58, 33.44], [0.53, -1.02, 50.69], [-2.26, -4.35, 50.93], [-4.77, -5.8, 50.76], [-0.9, -1.84, 50.62], [-0.98, -3.62, 50.25], [-3.35, -4.98, 49.9], [-4.31, -3.82, 48.96], [-0.99, -3.62, 48.49], [-1.78, -2.35, 47.58], [-4.4, -3.87, 47.22], [-4.38, -5.58, 46.8], [-0.51, -1.62, 46.63], [-3.0, -3.06, 46.56], [0.93, -2.51, 46.15], [-2.83, -2.97, 44.84], [1.1, -2.41, 44.43], [-1.38, -3.86, 44.35], [-4.24, -3.78, 44.19], [-4.23, -5.5, 43.76], [-0.11, -3.12, 43.4], [-0.87, -1.84, 42.48], [-4.39, -5.58, 42.04], [-5.15, -4.3, 41.12], [-1.03, -1.92, 40.75], [-1.01, -3.64, 40.33], [-3.88, -3.56, 40.17], [0.36, -1.12, 40.09], [-2.43, -4.45, 39.68], [0.53, -1.03, 38.37], [-2.26, -4.36, 37.95], [-4.74, -5.8, 37.88], [-0.88, -1.85, 37.75], [-0.85, -3.55, 37.3], [-3.47, -5.07, 36.91], [-4.25, -3.79, 35.99], [-0.93, -3.6, 35.57], [-1.75, -2.34, 34.67], [-4.28, -3.8, 34.25], [-4.27, -5.52, 33.7], [-0.41, -1.53, 33.78], [-2.89, -3.04, 33.64], [1.0, -2.47, 33.23]], "largest_force_eV_per_A": 0.062}, "notes_on_the_results": {"warnings": ["SnTe's bare levels, and so the dipole, are those of its partly filled plane, and may be far from a real surface's. So may the line-up, where the crystals hardly bond.", "Over the whole zone, and with spin–orbit coupling, HSE06 leaves SnTe next to no gap, so it has no band edges to line up.", "Alone, the slab of Si₃N₄ has states deep in its gap, as a face that isn't fully reconstructed does. Its bare levels, the dipole and the work may therefore be far from a real surface's, and so may the line-up where the crystals hardly bond.", "The joined cell has rearranged, moving an atom of Te in SnTe by 1.3 Å, and another search could end elsewhere."], "why_null": "Values of hse06_gap_eV, bare_ionisation_energy_eV, bare_electron_affinity_eV, valence_offset_eV, conduction_offset_eV and alignment that aren't known to be sound are left out."}, "run_times": ["structure search with the learned potential PET-MAD and D3 (182 atoms): 659 s on 16 vCPUs (AMD EPYC).", "r²SCAN+rVV10 potentials and edges of a bulk crystal in our DFT code, 2 runs (2 to 14 atoms): 4 to 7 s each on 16 vCPUs (AMD EPYC).", "HSE06 band edges of a bulk crystal in our DFT code, 2 runs (2 to 14 atoms): 4 to 12 s each on 16 vCPUs (AMD EPYC).", "r²SCAN+rVV10 relaxation of a slab in our DFT code, 3 runs (56 to 182 atoms): 49 to 384 s each on 16 vCPUs (AMD EPYC).", "r²SCAN+rVV10 single point of a slab in our DFT code, 3 runs (56 to 182 atoms): 75 to 308 s each on 16 vCPUs (AMD EPYC, Intel Xeon).", "HSE06 band edges of SnTe, at listed points and over the zone, in our DFT code (2 atoms): 7 s on 16 vCPUs (AMD EPYC).", "HSE06 band edges of SnTe over the zone, without and with spin–orbit coupling, each started from r²SCAN, in our DFT code (2 atoms): 16 s on 16 vCPUs (Intel Xeon).", "HSE06 band edges of Si₃N₄, at listed points and over the zone, in our DFT code (14 atoms): 13 s on 16 vCPUs (Intel Xeon)."]}